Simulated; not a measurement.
{"property": "nucleation of a metal on a surface: a small cluster, flat against heaped", "metal": "Ta", "atoms": 5, "substrate": "bare tetragonal W₂N(001), of the β-Mo₂N type", "series": ["Ta clusters on bare tetragonal W₂N(001), of the β-Mo₂N type, by the number of atoms", "Clusters of 5 atoms on bare tetragonal W₂N(001), of the β-Mo₂N type, by the metal", "Clusters of 5 Ta atoms, by the substrate"], "slab": "The slab was cut from the bulk crystal, with 4 atomic layers. The lowest 2 are held at the bulk's places. Its cell has 96 atoms. This ordered crystal is a model of the cubic phase, whose N atoms are disordered. So a structure in which the slab's atoms have moved far can count some of that gain as binding.", "method": "Plane-wave PAW DFT, with a dipole correction, a 3×3 k-mesh and 0.15 eV of Gaussian smearing, from which the energies are extrapolated to none. PBEsol (cutoff 510 eV) chose the structures. r²SCAN+rVV10 (510 eV) and RPBE (510 eV) relaxed those again wherever they give a value, with no wider search. All are on r²SCAN+rVV10's lattice. In the DFT code each final energy had a search for lower electronic states with collinear spins, which doesn't try every magnetic order. There is no spin–orbit, zero-point or thermal term, and no vibrations were calculated. The free atom is in each method's lowest state, which needn't be the real atom's.", "search": "The learned potentials PET-MAD-S v1.6.0 and PET-OMat-S v1.0.0 (with D3) and a third one relaxed 470 random, grown and altered starts, and any that split or came within 4.3 Å of its periodic image was dropped. PBEsol at 450 eV on a 2×2 k-mesh shifted off Γ began to relax 24 of their low structures, and went on with 6, of which 3 had the full settings. A potential also chose some of the relaxations' steps, but every structure here ends on DFT's own forces (at most 0.06 eV/Å, or 0.08 in the other relaxed methods).", "definitions": "A cluster is heaped if an atom sits on top of others, or stands over 1.2 Å above one and clearly further from the slab, so an upright one counts. Any other is called flat, and can be tilted, puckered or even three-dimensional. Either may be a saddle. One under which a bond of the slab has parted counts apart, as reacted. Reactions, alloying and defects weren't searched for. But for their difference, the energies are of the lower of flat and heaped, and a positive binding is a gain.", "known_errors": "This method missed our own marks against measurements. In r²SCAN+rVV10, dimers' binding on metals had a median error of 47% (0.09 eV; always guessing the measured median gives 34%), too strong in 6 of 14, with the right sign in 10 of 11 changes over 0.1 eV. Lone atoms' binding, nearly all on metals, had a median error of 26% (0.53 eV; always guessing the measured median gives 15%), too strong in 21 of 26, with the right sign in 48 of 62 changes over 0.1 eV. Whether the flat cluster of six is the lower gave the observed wetting in 50 of 59 pairs, and wrongly said 'wets' in 9 and 'does not wet' in 0, while guessing that metals alone are wetted gets 50. No nitride, silica or passivated face was among these. A search of twice the effort from another seed, on 25 random pairs of this sort, ended over 0.1 eV lower for 8 of 129 structures and as much higher for 1 (by at most 1.2 eV, or 11% of that one's binding against free atoms). It found 6 forms that the first hadn't, and missed 3. With a denser mesh (and a metal one layer thicker) or a wider sheet, the binding per atom of 12 clusters of four against free atoms moved by at most 0.09 eV (2%). Heaped less flat moved by at most 0.11 eV (10% of its mean size), but for one case whose new search missed the lowest heap, by 2.0 eV.", "doubts": ["Some of these results are doubtful; see the notes after them."], "energies_eV": {"heaped less flat, for the whole cluster (positive if flat is lower)": {"PBEsol": 0.29, "r²SCAN+rVV10": 0.45, "RPBE": 0.08}, "binding per atom, against lone adatoms": {"PBEsol": 0.78, "r²SCAN+rVV10": 0.84, "RPBE": 0.77}, "binding of the last atom, against a lone adatom": {"PBEsol": 0.95, "r²SCAN+rVV10": 1.02, "RPBE": 0.82}, "energy per atom over the bulk metal": {"PBEsol": 0.82, "r²SCAN+rVV10": 0.75, "RPBE": 0.92}, "binding per atom, against free atoms": {"PBEsol": 8.11, "r²SCAN+rVV10": 7.56, "RPBE": 6.55}, "binding against two clusters, of 3 and 2 atoms": {"PBEsol": 1.95, "r²SCAN+rVV10": 1.96, "RPBE": 2.09}}, "agreement_on_the_sign": {"heaped less flat, for the whole cluster (positive if flat is lower)": "all 3 methods agree", "binding per atom, against lone adatoms": "all 3 methods agree"}, "reacted_over_the_lowest_intact_in_PBEsol_eV": -2.45, "structures_in_PBEsol": {"surface_cell_ang": [[12.1, 0.0], [0.0, 12.1]], "flat": {"shape": "planar", "raised_atoms": 0, "distances_between_neighbours_ang": [2.68, 2.68, 2.76, 2.78, 2.82, 3.34], "each_atom's_nearest_in_the_slab_ang": ["W 2.59, W 2.71, W 2.76", "N 2.02", "W 2.59, W 2.74, W 2.81", "N 2.01", "W 2.60, W 2.66, W 2.71, W 2.76"], "heights_over_the_clean_slab's_highest_atom_but_H_ang": [1.53, 1.6, 1.63, 1.61, 1.34], "largest_move_of_a_slab_atom_but_H_ang": 0.46, "bader_charge_e": 1.66, "atoms'_Hirshfeld_moments_muB": [0.0, 0.0, 0.0, 0.0, 0.0], "moment_of_the_cell_muB": 0.0, "work_function_eV": 3.79, "binding_within_the_cluster_lifted_off_and_frozen_eV": 17.23, "binding_of_that_frozen_cluster_to_the_slab_eV": 23.33, "distance_to_its_periodic_image_ang": 6.6, "atoms_from_its_middle_ang": ["Ta 0.34 1.47 -0.01", "Ta 0.71 -1.19 0.06", "Ta -2.05 -0.86 0.09", "Ta -2.46 1.79 0.07", "Ta 3.45 -1.21 -0.20"], "nearest_slab_atoms_ang": ["N -2.44 1.86 -1.94", "N 0.48 -1.41 -1.94", "W -0.88 0.24 -1.94", "W 2.30 0.59 -1.67", "W 2.10 -2.79 -1.86", "W 5.04 -2.76 -1.76", "W -3.88 0.20 -1.67", "W -0.79 3.31 -1.72", "W 5.18 0.24 -1.80", "W -1.11 -2.80 -1.71", "W -3.97 3.35 -1.87", "W 2.07 3.36 -1.81", "W -3.92 -2.68 -1.81", "W 3.64 -1.20 -3.49"]}, "heaped": {"shape": "three-dimensional", "raised_atoms": 1, "distances_between_neighbours_ang": [2.54, 2.54, 2.57, 2.57, 3.11, 3.11, 3.11, 3.11], "each_atom's_nearest_in_the_slab_ang": ["W 2.71, W 2.71, W 2.71, W 2.77", "N 2.03", "W 2.71, W 2.71, W 2.71, W 2.77", "W 3.04", "N 2.03"], "heights_over_the_clean_slab's_highest_atom_but_H_ang": [1.48, 1.62, 1.48, 2.86, 1.62], "largest_move_of_a_slab_atom_but_H_ang": 0.4, "bader_charge_e": 1.65, "atoms'_Hirshfeld_moments_muB": [0.0, 0.0, 0.0, 0.0, 0.0], "moment_of_the_cell_muB": 0.0, "work_function_eV": 3.81, "binding_within_the_cluster_lifted_off_and_frozen_eV": 20.33, "binding_of_that_frozen_cluster_to_the_slab_eV": 19.94, "distance_to_its_periodic_image_ang": 9.0, "atoms_from_its_middle_ang": ["Ta 1.51 1.51 -0.33", "Ta 1.60 -1.60 -0.19", "Ta -1.51 -1.51 -0.33", "Ta 0.00 0.00 1.05", "Ta -1.60 1.60 -0.19"], "nearest_slab_atoms_ang": ["N 1.52 -1.52 -2.21", "N -1.52 1.52 -2.21", "W 0.00 0.00 -2.00", "W -0.07 -3.10 -1.99", "W 3.10 0.07 -2.00", "W -3.10 -0.07 -2.00", "W 0.07 3.10 -2.00", "W -3.03 -3.03 -2.08", "W 3.03 3.03 -2.08", "W -3.04 3.04 -2.12", "W 3.04 -3.04 -2.12"]}, "reacted": {"shape": "planar", "distances_between_neighbours_ang": [2.6, 2.66, 2.69, 2.76, 2.97, 3.04], "each_atom's_nearest_in_the_slab_ang": ["W 2.66, W 2.69, W 2.73, W 2.90", "N 1.99", "N 1.94", "N 1.91", "W 2.64, W 2.66, W 2.76, W 2.99"], "heights_over_the_clean_slab's_highest_atom_but_H_ang": [1.31, 1.87, 1.5, 1.45, 1.47], "slab_bonds_parted": {"N–W": 8}, "largest_move_of_a_slab_atom_but_H_ang": 1.87, "bader_charge_e": 2.3, "atoms'_Hirshfeld_moments_muB": [0.3, 0.1, 0.0, 0.3, 0.0], "moment_of_the_cell_muB": 0.7, "work_function_eV": 3.89, "distance_to_its_periodic_image_ang": 6.7, "atoms_from_its_middle_ang": ["Ta 0.77 1.24 -0.21", "Ta 0.10 -1.26 0.35", "Ta -1.97 0.94 -0.02", "Ta 3.46 1.09 -0.07", "Ta -2.36 -2.01 -0.05"], "nearest_slab_atoms_ang": ["N 5.32 1.12 -0.46", "N -3.83 1.20 -0.50", "N 1.28 -2.48 -0.69", "W -0.84 -0.35 -2.01", "W -0.66 -3.23 -1.65", "W -3.75 -3.41 -1.83", "W -0.72 2.83 -1.73", "W 2.32 2.73 -1.83", "W 2.12 -0.61 -1.68", "W -3.85 -0.39 -1.72", "W 5.30 -0.33 -1.88", "W 5.38 2.65 -1.74", "W -3.80 2.61 -1.86", "W 0.81 1.19 -3.49", "N -2.24 -4.91 -1.66", "N 0.77 4.31 -1.53", "N -5.37 -1.90 -1.60"]}}, "lone_adatom": {"binding_against_the_free_atom_eV": {"PBEsol": 7.33, "r²SCAN+rVV10": 6.72, "RPBE": 5.79}, "in_PBEsol": {"each_atom's_nearest_in_the_slab_ang": ["W 2.59, W 2.59, W 2.65, W 2.65"], "heights_over_the_clean_slab's_highest_atom_but_H_ang": [1.31], "largest_move_of_a_slab_atom_but_H_ang": 0.12, "bader_charge_e": 0.31, "atoms'_Hirshfeld_moments_muB": [0.0], "moment_of_the_cell_muB": 0.0, "work_function_eV": 3.75}}, "free_atom's_unpaired_electrons": {"PBEsol": 3.0, "r²SCAN+rVV10": 3.0, "RPBE": 3.0}, "bulk_metal_cohesive_energy_eV": {"PBEsol": 8.93, "r²SCAN+rVV10": 8.3, "RPBE": 7.48}, "clean_slab_in_PBEsol": {"work_function_eV": 4.0}, "other_runs": "Those of the lone adatom, the clean slab and the other references are in this pair's record of two atoms, and each smaller cluster's in its own.", "notes_on_the_results": {"doubts": ["With 1, 2, 3, 4 and 5 Ta a reacted structure lies lower in PBEsol, so the intact ones that the energies use are only metastable.", "The clean slab is magnetic in r²SCAN+rVV10, which may be an artefact, and the energies there include whatever of that magnetism the metal quenches."]}, "run_times": ["relaxations with a learned potential, and not DFT, 5 runs (101 atoms): 1 to 18 s each on one shared H100.", "search for a cluster's structures on the learned potential PET-MAD-S v1.6.0 (101 atoms): 778 s on 8 vCPUs (AMD EPYC).", "search for a cluster's structures on the learned potential PET-OMat-S v1.0.0 (101 atoms): 673 s on 8 vCPUs (AMD EPYC).", "PBEsol points of a first look at a cluster, in the DFT code, 10 runs (101 atoms): 92 to 303 s each on 8 vCPUs (AMD EPYC, AMD EPYC 9755, Intel Xeon).", "PBEsol points of a first look at a cluster (first steps chosen on PET-OMat-S v1.0.0, corrected to them), in the DFT code, 9 runs (101 atoms): 106 to 315 s each on 8 vCPUs (AMD EPYC, AMD EPYC 9755, Intel Xeon).", "PBEsol points of a first look at a cluster (first steps chosen on PET-MAD-S v1.6.0, corrected to them), in the DFT code, 5 runs (101 atoms): 132 to 241 s each on 8 vCPUs (AMD EPYC, AMD EPYC 9755, Intel Xeon).", "PBEsol points that relax a cluster (first steps chosen on PET-OMat-S v1.0.0, corrected to them), in the DFT code, 5 runs (101 atoms): 101 to 342 s each on 8 vCPUs (AMD EPYC, Intel Xeon).", "PBEsol points that relax a cluster (first steps chosen on PET-MAD-S v1.6.0, corrected to them), in the DFT code (101 atoms): 279 s on 8 vCPUs (AMD EPYC 9755).", "PBEsol points that relax a cluster, with the search for lower states (first steps chosen on PET-OMat-S v1.0.0, corrected to them), in the DFT code, 3 runs (101 atoms): 394 to 2,432 s each on 32 vCPUs (AMD EPYC, AMD EPYC 9755, Intel Xeon).", "r²SCAN+rVV10 points that relax a cluster, with the search for lower states (first steps chosen on PET-OMat-S v1.0.0, corrected to them), in the DFT code, 2 runs (101 atoms): 2,216 to 2,713 s each on 32 vCPUs (AMD EPYC, Intel Xeon).", "RPBE points that relax a cluster, with the search for lower states (first steps chosen on PET-OMat-S v1.0.0, corrected to them), in the DFT code, 2 runs (101 atoms): 1,016 to 2,494 s each on 32 vCPUs (Intel Xeon).", "PBEsol single points of a cluster lifted off its slab, with the search for lower states, in the DFT code, 2 runs (5 atoms): 152 to 198 s each on 8 vCPUs (AMD EPYC 9755, Intel Xeon)."]}